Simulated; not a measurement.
{"material": "P4₁2₁2 TeO₂(110) on Fm-3m SrCl₂(110)", "family": "junctions of semiconductors and insulators", "design": {"substrate": "SrCl2", "film": "TeO2", "fit": 1}, "method": "One abrupt interface between two stoichiometric slabs in vacuum, at 0 K, with the film strained to the substrate. The bulk runs that line the slabs up are on that build too, but HSE06's edges are from an earlier one, and keep the places that they have there against the middle of r²SCAN+rVV10's gap. Indices are on the axes of each space group's standard setting. Each crystal was relaxed beforehand in r²SCAN+rVV10 in VASP. The learned potential PET-MAD ranked its faces and endings, and with D3 chose the arrangement, and but for magnetic metals and some other magnets set the film's thinning and inner displacements and each slab's far face, which DFT at first holds as they are. On earlier builds of our DFT code (PAW, 480 eV, dipole correction), r²SCAN+rVV10 first relaxed up to 6 Å on each side of the interface, and the same atoms of each slab alone, for up to three pairs of endings. The reported pair is the one that then had the highest work of separation less the cost of its two cuts, which is the potential's less what the bare slabs gain in DFT. Our DFT code's own optimiser moved every atom of the film, in the joined cell and alone, and the substrate's outer layers in the joined cell. The bare substrate stayed as it was. Band edges are those of the unstrained bulk crystals in HSE06, plus any spin–orbit shift, lined up by the atoms' potentials in each slab's middle, and followed to the interface along any field there. The spin–orbit shifts of SrCl₂ and TeO₂ are from r²SCAN in VASP.", "check_against_measurements": {"summary": "The valence offsets were compared with published measurements on 103 pairs, whatever face was measured, and the conduction offsets on 40, many of them derived from measured gaps. They were 0.91 and 0.93 eV off (root mean square). Half of the valence offsets were within 0.38 eV, but 19 missed by over 1 eV, and the worst by 3.9 eV. Sorted afterwards, those with a face that is said to be made neutral by a partly filled plane, or with a warning of a field, did no better than predicting no change, and those with a gap of over 6 eV were about 1.2 eV off. The work and the dipole are unchecked. About a fifth of the library was added after this comparison: most of its magnets, ordered alloys and semimetals, every crystal of over 24 atoms, and those with Pr, Nd or a noble gas.", "properties": {"valence offset": {"bar": "missed, with a mean error in a change of 0.92 eV, against a bar of 0.35 and 1.76 for predicting no change", "least_change_taken_as_resolved": "0.95 eV"}, "conduction offset": {"bar": "missed, with a mean error in a change of 0.70 eV, against a bar of 0.35 and 1.42 for predicting no change", "least_change_taken_as_resolved": "0.95 eV"}}}, "known_limit": "Our DFT code often warns that a k-mesh, which is shifted off Γ, lacks the crystal's symmetry. For 107 bulk crystals with that warning, the HSE06 gaps were within 0.1 eV of VASP's. Its effect on the slabs is untested.", "warnings": ["Nothing tests how far the two crystals would react in time, or whether this interface could be grown. Other faces, endings or oxygen contents can give very different values."], "caution": "Some of these results are doubtful; see the notes after them.", "substrate": {"formula": "SrCl2", "space_group": "Fm-3m", "lattice_lengths_A": [6.962, 6.962, 6.962], "face": "(110)", "cells_in_the_ending": 1, "outer_planes_before_relaxing": "SrCl₂, SrCl₂ at 2.5 Å", "on_the_relaxed_bare_face": "each element's outermost atom lies at a depth of 0.0 Å for Cl and 0.3 Å for Sr", "hse06_gap_eV": 6.65, "r2scan_rvv10_gap_without_spin_orbit_coupling_eV": 5.85, "spin_orbit_coupling_included": true, "bare_ionisation_energy_eV": 7.27, "bare_electron_affinity_eV": 0.63}, "film": {"formula": "TeO2", "space_group": "P4_12_12", "lattice_lengths_A": [4.776, 4.776, 7.6], "face": "(110)", "cells_in_the_ending": 1, "outer_planes_before_relaxing": "Te₂, O₂ at 0.4 Å, O₂ at 1.3 Å, O₂ at 2.0 Å (the cut goes through a plane of Te₄, and leaves it partly filled, with Te₂)", "on_the_relaxed_bare_face": "each element's outermost atom lies at a depth of 0.0 Å for O and 0.3 Å for Te", "note": "The lattice lengths are the unstrained crystal's, and the bare levels the strained film's.", "hse06_gap_eV": 4.12, "r2scan_rvv10_gap_without_spin_orbit_coupling_eV": 3.46, "spin_orbit_coupling_included": true, "bare_ionisation_energy_eV": 5.9, "bare_electron_affinity_eV": 1.78}, "fit": "2 cells of TeO₂(110) on 3 of SrCl₂(110), with [1-10] along [001], in 102.8 Å² and 216 atoms; the film is strained by +3.1% and −2.8% in the plane, and started at +0.5% along its normal", "values": {"valence_offset_eV": 0.51, "conduction_offset_eV": -2.01, "work_of_separation_J_per_m2": 0.41, "shortest_distance_across_A": 2.4, "interface_dipole_eV": -0.86, "alignment": "straddling (type I), with the lower conduction edge in TeO₂ and the higher valence edge in TeO₂"}, "standard_errors": {}, "definitions": {"valence_offset_eV": "The film's valence edge less the substrate's.", "conduction_offset_eV": "The film's conduction edge less the substrate's.", "work_of_separation_J_per_m2": "The energy to part the interface into two relaxed slabs, with the film still strained.", "shortest_distance_across_A": "The shortest distance between an atom of the substrate and one of the film.", "interface_dipole_eV": "How far joining raises the film's levels against the substrate's, from where a common vacuum level puts them."}, "search": ["the learned potential PET-MAD, with D3's dispersion, relaxed 32 placings of 2 pairs of endings, and has a work of separation of 0.41 J/m² for this one", "SrCl₂ ends, before relaxing and in one cell of its face, in SrCl₂, SrCl₂ at 2.5 Å", "TeO₂ ends, before relaxing and in one cell of its face, in Te₂, O₂ at 0.4 Å, O₂ at 1.3 Å, O₂ at 2.0 Å (the cut goes through a plane of Te₄, and leaves it partly filled, with Te₂)", "TeO₂ is chiral, and the search may have laid it in either hand"], "other_endings": ["ranked 0.04 J/m² behind, while the films were nearly rigid, was the pair with TeO₂ ending in O, Te₂ at 0.5 Å, O at 0.8 Å, O₂ at 1.7 Å (the cut goes through a plane of TeO₂, and leaves it partly filled, with O)", "only the first pair of endings had its film freed, so the others' values aren't given"], "bonding": "shortest distance across 2.40 Å (O–Sr, the film's atom first); contacts within 1.17 times their covalent radii and 0.7 Å of both atoms' shortest: O–Sr 2.9 per nm² at 2.40–2.96 Å", "structure": {"cell_A": [[0.0, 6.962, 0.0], [-14.769, 0.0, 0.0], [0.0, 0.0, 53.76]], "symbols": "Sr Cl Cl Sr Cl Cl Sr Cl Cl Sr Cl Cl Sr Cl Cl Sr Cl Cl Sr Cl Cl Sr Cl Cl Sr Cl Cl Sr Cl Cl Sr Cl Cl Sr Cl Cl Sr Cl Cl Sr Cl Cl Sr Cl Cl Sr Cl Cl Sr Cl Cl Sr Cl Cl Sr Cl Cl Sr Cl Cl Sr Cl Cl Sr Cl Cl Sr Cl Cl Sr Cl Cl Te Te O O O O O O O O Te Te Te Te O O O O O O O O Te Te Te Te O O O O O O O O Te Te Te Te O O O O O O O O Te Te Te Te O O O O O O O O Te Te Te Te O O O O O O O O Te Te Te Te O O O O O O O O Te Te Te Te O O O O O O O O Te Te Te Te O O O O O O O O Te Te Te Te O O O O O O O O Te Te Te Te O O O O O O O O Te Te Te Te O O O O O O O O Te Te", "substrate_atoms": 72, "positions_from_the_learned_potential_A": [[-7.39, 3.48, 6.96], [-9.85, 5.18, 6.65], [-9.85, 1.79, 6.64], [-9.85, 0.0, 9.07], [-7.38, 1.72, 9.22], [-7.38, 5.25, 9.22], [-7.38, 3.48, 11.65], [-9.85, 5.22, 11.65], [-9.85, 1.74, 11.65], [-9.85, 0.0, 14.11], [-7.38, 1.74, 14.11], [-7.38, 5.22, 14.11], [-7.38, 3.48, 16.57], [-9.85, 5.22, 16.57], [-9.85, 1.74, 16.57], [-9.85, 0.0, 19.03], [-7.38, 1.74, 19.03], [-7.38, 5.22, 19.03], [-7.38, 3.46, 21.59], [-9.89, 5.19, 21.4], [-9.86, 1.77, 21.41], [-9.84, 6.93, 23.65], [-7.38, 1.47, 23.86], [-7.81, 4.95, 24.14], [-2.47, 3.48, 6.96], [-4.93, 5.18, 6.65], [-4.92, 1.79, 6.64], [-4.92, 0.0, 9.07], [-2.46, 1.72, 9.22], [-2.46, 5.25, 9.22], [-2.46, 3.48, 11.65], [-4.92, 5.22, 11.65], [-4.92, 1.74, 11.65], [-4.92, 0.0, 14.11], [-2.46, 1.74, 14.11], [-2.46, 5.22, 14.11], [-2.46, 3.48, 16.57], [-4.92, 5.22, 16.57], [-4.92, 1.74, 16.57], [-4.92, 0.0, 19.03], [-2.46, 1.74, 19.03], [-2.46, 5.22, 19.03], [-2.45, 3.54, 21.59], [-4.97, 5.24, 21.57], [-4.87, 1.81, 21.46], [-4.77, 0.1, 23.88], [-2.35, 1.87, 24.01], [-2.34, 5.3, 24.05], [-12.31, 3.48, 6.96], [-0.0, 5.18, 6.65], [-0.0, 1.79, 6.64], [-14.77, 0.0, 9.07], [-12.31, 1.72, 9.22], [-12.31, 5.25, 9.22], [-12.31, 3.48, 11.65], [0.0, 5.22, 11.65], [0.0, 1.74, 11.65], [0.0, 0.0, 14.11], [-12.31, 1.74, 14.11], [-12.31, 5.22, 14.11], [-12.31, 3.48, 16.57], [0.0, 5.22, 16.57], [0.0, 1.74, 16.57], [0.0, 0.0, 19.03], [-12.31, 1.74, 19.03], [-12.31, 5.22, 19.03], [-12.33, 3.47, 21.51], [-14.74, 5.27, 21.49], [-14.74, 1.8, 21.46], [-0.07, 0.13, 23.85], [-12.15, 1.75, 24.03], [-12.37, 5.26, 24.0], [-1.66, 6.57, 46.81], [-3.12, 3.18, 46.81], [-10.45, 5.35, 46.59], [-2.79, 1.07, 47.12], [-1.66, 3.18, 45.66], [-11.98, 2.9, 45.72], [-13.1, 6.18, 44.87], [-1.24, 6.93, 44.98], [-0.18, 4.52, 43.82], [-14.09, 1.73, 44.09], [-14.44, 6.58, 43.7], [-1.58, 3.28, 43.53], [-12.71, 2.95, 43.66], [-3.58, 6.59, 43.46], [-11.35, 1.69, 43.2], [-3.06, 4.46, 43.39], [-2.19, 6.88, 42.19], [-12.38, 6.19, 42.24], [-13.27, 2.76, 41.58], [-1.32, 3.57, 41.44], [-0.32, 1.06, 40.56], [-14.17, 5.22, 40.56], [-14.63, 3.14, 40.31], [-1.7, 6.8, 40.15], [-12.78, 6.44, 40.15], [-3.55, 3.14, 40.02], [-11.34, 5.23, 39.83], [-3.14, 1.05, 39.83], [-2.13, 3.45, 38.82], [-12.35, 2.83, 38.82], [-13.21, 6.17, 38.09], [-1.27, 0.14, 38.09], [-0.32, 4.54, 37.16], [-14.17, 1.74, 37.16], [-14.63, 6.62, 36.92], [-1.7, 3.32, 36.75], [-12.78, 2.96, 36.75], [-3.55, 6.62, 36.63], [-11.34, 1.75, 36.44], [-3.14, 4.53, 36.43], [-2.13, 6.93, 35.42], [-12.35, 6.31, 35.42], [-13.21, 2.68, 34.7], [-1.27, 3.62, 34.69], [-0.32, 1.06, 33.77], [-14.17, 5.22, 33.77], [-14.63, 3.14, 33.52], [-1.7, 6.8, 33.35], [-12.78, 6.44, 33.36], [-3.55, 3.14, 33.23], [-11.34, 5.23, 33.04], [-3.14, 1.05, 33.04], [-2.14, 3.48, 32.0], [-12.41, 2.81, 32.08], [-13.29, 6.13, 31.3], [-1.29, 0.1, 31.25], [-0.33, 4.5, 30.26], [-14.06, 1.68, 30.3], [-14.64, 6.58, 30.07], [-1.64, 3.16, 29.94], [-12.68, 2.94, 29.98], [-3.55, 6.51, 30.03], [-11.15, 1.85, 29.84], [-3.11, 4.23, 29.5], [-2.44, 6.68, 28.51], [-12.41, 6.57, 28.68], [-12.8, 2.54, 27.89], [-0.93, 2.99, 27.86], [-14.07, 0.55, 26.35], [-13.91, 4.96, 27.06], [-14.22, 2.98, 26.74], [-12.66, 6.37, 26.78], [-9.04, 6.57, 46.81], [-10.51, 3.18, 46.81], [-3.07, 5.35, 46.59], [-10.18, 1.07, 47.12], [-9.04, 3.18, 45.66], [-4.59, 2.9, 45.72], [-5.71, 6.18, 44.87], [-8.62, 6.93, 44.98], [-7.57, 4.52, 43.82], [-6.71, 1.73, 44.09], [-7.05, 6.58, 43.7], [-8.97, 3.28, 43.53], [-5.33, 2.95, 43.66], [-10.97, 6.59, 43.46], [-3.97, 1.69, 43.2], [-10.45, 4.46, 43.39], [-9.58, 6.88, 42.19], [-5.0, 6.19, 42.24], [-5.88, 2.76, 41.58], [-8.7, 3.57, 41.44], [-7.71, 1.06, 40.56], [-6.78, 5.22, 40.56], [-7.24, 3.14, 40.31], [-9.09, 6.8, 40.15], [-5.4, 6.44, 40.15], [-10.93, 3.14, 40.02], [-3.96, 5.23, 39.83], [-10.53, 1.05, 39.83], [-9.51, 3.45, 38.82], [-4.96, 2.83, 38.82], [-5.83, 6.17, 38.09], [-8.66, 0.14, 38.09], [-7.71, 4.54, 37.16], [-6.78, 1.74, 37.16], [-7.24, 6.62, 36.92], [-9.09, 3.32, 36.75], [-5.4, 2.96, 36.75], [-10.93, 6.62, 36.63], [-3.96, 1.75, 36.44], [-10.53, 4.53, 36.43], [-9.51, 6.93, 35.42], [-4.96, 6.31, 35.42], [-5.83, 2.68, 34.7], [-8.66, 3.62, 34.69], [-7.71, 1.06, 33.77], [-6.78, 5.22, 33.77], [-7.24, 3.14, 33.52], [-9.09, 6.8, 33.35], [-5.4, 6.44, 33.36], [-10.93, 3.14, 33.23], [-3.96, 5.23, 33.04], [-10.53, 1.05, 33.04], [-9.57, 3.45, 31.95], [-5.0, 2.8, 32.08], [-5.83, 6.33, 31.28], [-8.69, 0.16, 31.27], [-7.73, 4.69, 30.58], [-6.83, 1.76, 30.33], [-7.28, 6.65, 30.04], [-9.01, 3.47, 29.86], [-5.33, 2.85, 29.93], [-10.74, 6.76, 29.86], [-3.96, 1.52, 29.87], [-10.45, 4.63, 29.48], [-9.46, 0.14, 28.61], [-4.92, 6.0, 28.73], [-5.57, 2.48, 27.93], [-7.99, 4.04, 28.0], [-4.24, 0.19, 26.18], [-5.64, 4.86, 26.39], [-6.76, 3.37, 26.73], [-3.83, 5.64, 27.09]], "relaxed_positions_A": [[-7.39, 3.48, 6.96], [-9.85, 5.18, 6.65], [-9.85, 1.79, 6.64], [-9.85, 0.0, 9.07], [-7.38, 1.72, 9.22], [-7.38, 5.25, 9.22], [-7.38, 3.48, 11.65], [-9.85, 5.22, 11.65], [-9.85, 1.74, 11.65], [-9.85, 0.0, 14.11], [-7.38, 1.74, 14.11], [-7.38, 5.22, 14.11], [-7.38, 3.48, 16.57], [-9.85, 5.22, 16.57], [-9.85, 1.74, 16.57], [-9.85, 0.0, 19.03], [-7.38, 1.74, 19.03], [-7.38, 5.22, 19.03], [-7.35, 3.45, 21.55], [-9.87, 5.19, 21.41], [-9.85, 1.78, 21.4], [-9.82, 6.96, 23.65], [-7.43, 1.58, 23.94], [-7.63, 5.09, 24.04], [-2.47, 3.48, 6.96], [-4.93, 5.18, 6.65], [-4.92, 1.79, 6.64], [-4.92, 0.0, 9.07], [-2.46, 1.72, 9.22], [-2.46, 5.25, 9.22], [-2.46, 3.48, 11.65], [-4.92, 5.22, 11.65], [-4.92, 1.74, 11.65], [-4.92, 0.0, 14.11], [-2.46, 1.74, 14.11], [-2.46, 5.22, 14.11], [-2.46, 3.48, 16.57], [-4.92, 5.22, 16.57], [-4.92, 1.74, 16.57], [-4.92, 0.0, 19.03], [-2.46, 1.74, 19.03], [-2.46, 5.22, 19.03], [-2.46, 3.52, 21.57], [-4.94, 5.21, 21.56], [-4.91, 1.74, 21.5], [-4.9, -0.01, 23.98], [-2.37, 1.85, 23.94], [-2.36, 5.28, 24.07], [-12.31, 3.48, 6.96], [-0.0, 5.18, 6.65], [-0.0, 1.79, 6.64], [-14.77, 0.0, 9.07], [-12.31, 1.72, 9.22], [-12.31, 5.25, 9.22], [-12.31, 3.48, 11.65], [0.0, 5.22, 11.65], [0.0, 1.74, 11.65], [0.0, 0.0, 14.11], [-12.31, 1.74, 14.11], [-12.31, 5.22, 14.11], [-12.31, 3.48, 16.57], [0.0, 5.22, 16.57], [0.0, 1.74, 16.57], [0.0, 0.0, 19.03], [-12.31, 1.74, 19.03], [-12.31, 5.22, 19.03], [-12.32, 3.49, 21.49], [-14.76, 5.27, 21.5], [-14.72, 1.8, 21.45], [-0.09, 0.15, 23.84], [-12.14, 1.78, 24.02], [-12.36, 5.29, 23.96], [-1.5, 6.53, 46.73], [-2.97, 3.12, 46.72], [-10.27, 5.3, 46.57], [-2.61, 1.03, 47.04], [-1.52, 3.14, 45.57], [-11.82, 2.86, 45.65], [-12.97, 6.2, 44.83], [-1.09, 6.87, 44.91], [-0.03, 4.5, 43.77], [-13.97, 1.73, 43.97], [-14.3, 6.55, 43.64], [-1.43, 3.26, 43.45], [-12.57, 2.92, 43.58], [-3.47, 6.56, 43.42], [-11.25, 1.65, 43.13], [-2.91, 4.43, 43.33], [-2.07, 6.89, 42.17], [-12.24, 6.12, 42.19], [-13.08, 2.82, 41.51], [-1.13, 3.61, 41.39], [-0.18, 1.08, 40.58], [-14.04, 5.24, 40.39], [-14.46, 3.15, 40.25], [-1.57, 6.83, 40.17], [-12.63, 6.45, 40.07], [-3.38, 3.15, 39.97], [-11.2, 5.27, 39.7], [-2.96, 1.08, 39.77], [-1.98, 3.53, 38.77], [-12.19, 2.78, 38.75], [-13.02, 6.34, 38.03], [-1.07, 0.14, 38.05], [-0.12, 4.6, 37.12], [-14.01, 1.81, 37.01], [-14.46, 6.7, 36.84], [-1.52, 3.41, 36.7], [-12.6, 3.03, 36.67], [-3.38, 6.7, 36.57], [-11.17, 1.85, 36.29], [-2.92, 4.63, 36.36], [-1.96, 7.08, 35.36], [-12.15, 6.35, 35.3], [-13.02, 2.86, 34.6], [-1.06, 3.66, 34.65], [-0.13, 1.16, 33.67], [-14.0, 5.32, 33.67], [-14.44, 3.28, 33.43], [-1.54, 6.93, 33.32], [-12.61, 6.55, 33.23], [-3.39, 3.27, 33.19], [-11.18, 5.38, 32.83], [-2.96, 1.17, 32.98], [-1.99, 3.59, 31.96], [-12.23, 2.94, 31.92], [-13.14, 6.29, 31.21], [-1.15, 0.23, 31.17], [-0.19, 4.64, 30.23], [-13.92, 1.82, 30.19], [-14.51, 6.71, 30.0], [-1.51, 3.32, 29.91], [-12.55, 3.07, 29.84], [-3.43, 6.74, 30.0], [-11.02, 1.99, 29.67], [-2.96, 4.42, 29.5], [-2.3, 6.88, 28.49], [-12.26, 6.71, 28.57], [-12.74, 2.64, 27.77], [-0.83, 3.22, 27.81], [-14.05, 0.65, 26.32], [-13.74, 5.08, 26.98], [-14.16, 3.14, 26.66], [-12.57, 6.55, 26.68], [-8.87, 6.53, 46.73], [-10.34, 3.13, 46.72], [-2.89, 5.3, 46.57], [-9.98, 1.03, 47.03], [-8.9, 3.15, 45.56], [-4.44, 2.86, 45.65], [-5.6, 6.19, 44.83], [-8.47, 6.86, 44.9], [-7.42, 4.49, 43.75], [-6.58, 1.72, 43.98], [-6.91, 6.54, 43.63], [-8.82, 3.26, 43.44], [-5.19, 2.92, 43.58], [-10.85, 6.56, 43.41], [-3.87, 1.64, 43.13], [-10.3, 4.43, 43.32], [-9.46, 6.89, 42.15], [-4.85, 6.11, 42.2], [-5.71, 2.81, 41.51], [-8.53, 3.6, 41.37], [-7.56, 1.08, 40.56], [-6.66, 5.23, 40.4], [-7.08, 3.15, 40.24], [-8.96, 6.82, 40.15], [-5.25, 6.44, 40.07], [-10.76, 3.15, 39.93], [-3.83, 5.26, 39.7], [-10.36, 1.08, 39.75], [-9.37, 3.52, 38.72], [-4.79, 2.76, 38.77], [-5.66, 6.33, 38.03], [-8.48, 0.13, 38.03], [-7.51, 4.62, 37.05], [-6.64, 1.82, 37.05], [-7.09, 6.7, 36.83], [-8.92, 3.42, 36.64], [-5.23, 3.03, 36.7], [-10.75, 6.72, 36.51], [-3.83, 1.82, 36.29], [-10.33, 4.63, 36.31], [-9.33, 7.08, 35.31], [-4.77, 6.28, 35.36], [-5.69, 2.92, 34.64], [-8.49, 3.68, 34.57], [-7.51, 1.2, 33.65], [-6.64, 5.37, 33.61], [-7.06, 3.28, 33.39], [-8.92, 6.97, 33.24], [-5.23, 6.58, 33.3], [-10.74, 3.29, 33.03], [-3.85, 5.35, 32.87], [-10.36, 1.19, 32.93], [-9.39, 3.59, 31.75], [-4.82, 2.86, 32.05], [-5.7, 6.58, 31.2], [-8.52, 0.36, 31.17], [-7.58, 4.89, 30.4], [-6.68, 2.01, 30.16], [-7.13, 6.87, 29.95], [-8.84, 3.67, 29.68], [-5.15, 3.1, 29.9], [-10.59, 6.92, 29.73], [-3.82, 1.73, 29.78], [-10.3, 4.8, 29.32], [-9.29, 0.29, 28.51], [-4.76, 6.2, 28.68], [-5.3, 2.89, 27.89], [-7.83, 4.25, 27.79], [-4.0, 0.42, 26.16], [-5.45, 5.17, 26.27], [-6.5, 3.63, 26.62], [-3.62, 5.88, 27.08]], "largest_force_eV_per_A": 0.018}, "notes_on_the_results": {"warnings": ["TeO₂'s bare levels, and so the dipole, are those of its partly filled plane, and may be far from a real surface's. So may the line-up, where the crystals hardly bond.", "The joined cell has rearranged, moving an atom of O in TeO₂ by 3.7 Å, and another search could end elsewhere.", "The film is thin, and has vacuum above it, so one under an electrode could keep more polarisation. Where the cell is wide enough, it may have lost its field by splitting into columns that are polarised in opposite directions, in a pattern that depends on the cell and can differ between the joined cell and the film alone. The comparison with measurements had nearly rigid films, and doesn't test a freed one.", "The pairs of endings were ranked with nearly rigid films, and another could come first if its film were freed too. The standard errors don't allow for that, or for a tie."]}, "run_times": ["structure search with the learned potential PET-MAD and D3 (216 atoms): 1,177 s on 16 vCPUs (AMD EPYC).", "r²SCAN+rVV10 potentials and edges of a bulk crystal in our DFT code, 2 runs (3 to 12 atoms): 4 to 5 s each on 16 vCPUs (AMD EPYC).", "HSE06 band edges of a bulk crystal in our DFT code, 2 runs (3 to 12 atoms): 5 to 10 s each on 16 vCPUs (AMD EPYC).", "r²SCAN+rVV10 relaxation of a slab in our DFT code, 5 runs (72 to 216 atoms): 78 to 1,199 s each on 16 vCPUs (AMD EPYC, Intel Xeon).", "r²SCAN+rVV10 single point of a slab in our DFT code, 5 runs (72 to 216 atoms): 78 to 679 s each on 16 vCPUs (Intel Xeon).", "r²SCAN+rVV10 single point of a slab in our DFT code, 2 runs (216 atoms): 153 to 156 s each on 32 vCPUs (Intel Xeon).", "r²SCAN+rVV10 single point of a slab in our DFT code (72 atoms): 58 s on 8 vCPUs (Intel Xeon).", "r²SCAN+rVV10 single point of a slab in our DFT code, 2 runs (144 atoms): 112 to 118 s each on 16 vCPUs (Intel Xeon).", "potentials and band edges of a bulk crystal in our DFT code, in r²SCAN+rVV10, 2 runs (3 to 12 atoms): 4 to 8 s each on 16 vCPUs (AMD EPYC, Intel Xeon).", "r²SCAN+rVV10 relaxation of a slab in our DFT code, by its own optimiser, 2 runs (144 to 216 atoms): 72 to 337 s each on 32 vCPUs (Intel Xeon).", "HSE06 band edges of SrCl₂, at listed points and over the zone, in our DFT code (3 atoms): 10 s on 16 vCPUs (AMD EPYC).", "HSE06 band edges of TeO₂, at listed points and over the zone, in our DFT code (12 atoms): 17 s on 16 vCPUs (AMD EPYC)."]}